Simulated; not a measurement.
{"formula": "Ca3Gd2Sb3O14", "space_group": "C2/m", "property": "band gap", "method": {"name": "HSE06, without phonons or spin–orbit coupling", "program": "dft", "known_error": "In our tests HSE06 and r²SCAN disagreed on which magnets are half-metals, as on Co₂MnSi and Co₂FeSi, and we have no test of one spin's gap against measurement."}, "notes": ["HSE06 exaggerates a metal's splitting of the spins, and can make a half-metal of one that really has no such gap, or no moments.", "The calculation keeps the crystal's symmetry, so it could miss a gap that needs orbitals or charges to order, or atoms to pair.", "The remaining notes are on the crystal's structure and ground state.", "Without a U, r²SCAN can turn an insulating oxide or halide with moments into a metal.", "r²SCAN can choose the wrong magnetic order in a metal."], "caution": "The crystal's structure or ground state is in some doubt; see the notes after the results.", "structure": {"cell": {"a": 12.838, "b": 7.438, "c": 7.364, "beta": 124.49}, "sites": [["Ca", "2a", 0, 0, 0], ["Ca", "2b", 0, 0.5, 0], ["Ca", "2c", 0, 0, 0.5], ["Gd", "4f", 0.25, 0.25, 0.5], ["Sb", "2d", 0, 0.5, 0.5], ["Sb", "4e", 0.25, 0.25, 0], ["O", "4i", 0.1303, 0, 0.3886], ["O", "4i", 0.1865, 0, 0.9111], ["O", "4i", 0.4, 0, 0.6244], ["O", "8j", 0.1114, 0.298, 0.6854], ["O", "8j", 0.1412, 0.2668, 0.1055]], "relaxed_in": "r²SCAN", "starting_structure": "a guess, made by putting other elements into another crystal's structure, and relaxing or resizing it with learned potentials"}, "values": {"band_gap_eV": 0.0, "gap_of_one_spin_eV": 4.6}, "ground_state": {"method": "r²SCAN", "program": "dft", "energy_above_hull_meV_per_atom": 41, "band_gap_eV": 0.0, "band_gap_with_spin_orbit_eV": 0.0, "magnetic_order": "ferromagnetic", "kind_of_order_is_decided_in_this_method": false}, "notes_on_the_results": {"notes": ["It is a half-metal in HSE06: the minority spin has a gap of 4.60 eV, with the Fermi level about 0.2 eV above the gap's lower edge.", "In r²SCAN it is a half-metal too.", "The remaining notes are on the crystal's structure and ground state.", "The magnetic order is undecided, since the lowest states are too close to rank with confidence.", "The ground state's Fermi level lies about 0.2 eV below a gap of about 3.2 eV, with 1 hole between them for every 22 atoms. A functional without exact exchange, or a high symmetry, can spread out a carrier that the real crystal traps."]}, "run_times": {"this_property": ["HSE06 single point with band energies (22 atoms, 60 k-points, bands at 9 k-points, spin-polarised): 1.8 min on 16 vCPUs (Intel Xeon).", "HSE06 single point with band energies (22 atoms, 60 k-points, bands at 9 k-points, spin-polarised): 2.8 min on 32 vCPUs (Intel Xeon).", "PBEsol+U single point, 2 runs (22 atoms, 2×2×2 k-mesh, spin-polarised): 12 to 15 s each on 4 vCPUs (Intel Xeon).", "PBEsol+U search for the lowest filling of the orbitals (22 atoms, 2×2×2 k-mesh, spin-polarised, light settings): 16 s on 4 vCPUs (Intel Xeon).", "Together these used 2.0 vCPU-hours."]}}